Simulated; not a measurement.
{"material": "amorphous Ge₂₀S₅₃.₆Se₂₆.₄", "family": "chalcogenide glasses", "design": {"Ge": 20, "As": 0, "Sb": 0, "Si": 0, "Ga": 0, "chalcogens": {"S": 67, "Se": 33}}, "nominal_atomic_percent": {"Ge": 20, "S": 53.6, "Se": 26.4}, "method": "One small cell of this glass, which a learned potential quenched from the melt. r²SCAN-D3 in the DFT code relaxed the atoms without spin, in a cell whose volume the potential had set, and HSE06 was run on the result. A gap lies between a cell's highest filled and lowest empty levels at Γ. The gap without tail states leaves about four orbitals per hundred atoms out of each band. The formation energy is from the elements' crystals, with no correction. The quench is many orders of magnitude faster than any real melt's, and the glass has no hydrogen or pores, so a deposited film may be denser or lighter. This composition may crystallise or unmix when it is really melted. In tests r²SCAN-D3 lowered the potential's resting cells by 20 to 75 meV/atom, so the potential's structures are approximate.", "check_against_measurements": "None of these values has been checked against measurements.", "atoms_in_the_cell": {"Ge": 16, "S": 43, "Se": 21}, "shows_crystalline_order": false, "formation_energy_ev_per_atom": -0.116, "r2scan_gap_ev": 1.733, "r2scan_gap_without_tail_states_ev": 2.15, "hse06_gap_ev": 2.372, "hse06_gap_without_tail_states_ev": 2.857, "relaxation": {"converged": true, "steps": 29, "energy_change_ev": -4.466, "largest_force_left_ev_per_angstrom": 0.068}, "structure_from_the_learned_potential": {"cubic_cell_side_angstrom": 13.487, "positions_angstrom": {"Ge": [[3.215, 11.724, 2.432], [7.126, 7.184, 6.093], [4.089, 1.299, 3.834], [3.503, 7.027, 5.94], [9.908, 8.227, 0.146], [9.44, 8.225, 7.604], [11.045, 1.035, 0.57], [5.334, 4.252, 5.334], [12.87, 3.211, 1.353], [5.373, 1.205, 7.062], [10.901, 0.278, 7.06], [12.167, 9.09, 9.49], [1.398, 8.764, 3.941], [1.371, 9.906, 10.41], [7.629, 9.181, 1.845], [6.064, 11.978, 2.83]], "S": [[4.907, 11.719, 0.935], [13.151, 0.341, 7.07], [6.734, 2.732, 6.179], [10.144, 12.124, 5.713], [6.848, 5.677, 4.488], [8.843, 8.471, 5.466], [2.713, 6.933, 3.839], [11.79, 9.938, 4.001], [10.251, 6.604, 12.105], [4.877, 6.846, 11.27], [1.589, 4.382, 12.658], [8.917, 0.941, 1.261], [5.572, 8.474, 2.329], [8.342, 2.997, 9.348], [8.042, 11.004, 3.071], [13.478, 10.814, 8.886], [12.417, 1.251, 2.329], [0.108, 8.107, 10.896], [4.736, 1.838, 9.129], [11.65, 2.899, 12.98], [11.568, 7.639, 7.899], [11.956, 3.24, 6.071], [2.476, 0.359, 2.573], [1.588, 3.585, 1.065], [12.715, 8.115, 4.146], [3.463, 0.936, 5.957], [10.178, 2.189, 6.112], [4.003, 5.086, 6.926], [1.764, 8.007, 7.042], [7.96, 6.588, 8.09], [11.852, 9.333, 0.205], [2.343, 13.013, 11.181], [12.178, 4.936, 2.625], [3.515, 7.285, 9.832], [3.916, 7.384, 13.035], [13.407, 1.861, 5.69], [12.165, 6.175, 12.313], [11.612, 10.699, 5.92], [8.116, 9.499, 13.178], [1.782, 9.747, 5.942], [11.444, 12.657, 12.883], [5.844, 12.058, 9.147], [1.082, 1.01, 11.914]], "Se": [[10.327, 2.261, 9.959], [6.346, 0.792, 3.281], [3.606, 9.493, 9.688], [10.25, 9.925, 10.591], [11.227, 11.252, 1.096], [1.663, 11.261, 12.349], [3.961, 3.639, 3.495], [10.14, 13.472, 9.297], [1.529, 10.136, 1.998], [2.366, 2.752, 11.379], [8.024, 3.825, 12.985], [4.453, 11.156, 4.363], [6.647, 12.668, 7.194], [5.248, 8.583, 6.316], [7.906, 1.473, 12.842], [5.473, 6.725, 0.979], [10.088, 4.608, 2.648], [8.935, 10.284, 8.67], [7.831, 4.62, 10.771], [5.929, 0.425, 10.367], [9.217, 7.415, 2.251]]}}, "structure_relaxed_by_dft": {"cubic_cell_side_angstrom": 13.487, "positions_angstrom": {"Ge": [[3.092, 11.964, 2.503], [7.021, 7.33, 6.357], [4.046, 1.499, 3.923], [3.399, 7.379, 6.088], [9.956, 8.201, 0.519], [9.385, 8.072, 7.99], [11.133, 1.036, 0.22], [5.145, 4.516, 5.393], [13.127, 3.026, 0.959], [5.455, 1.311, 6.994], [10.854, 0.222, 6.831], [12.274, 8.985, 9.743], [1.37, 9.07, 4.022], [1.348, 10.127, 10.674], [7.471, 9.239, 1.816], [5.94, 12.238, 2.773]], "S": [[4.691, 12.063, 0.927], [13.099, 0.416, 6.73], [6.566, 3.149, 6.398], [9.937, 11.892, 5.832], [6.634, 5.984, 4.617], [8.771, 8.637, 5.913], [2.75, 7.304, 3.933], [11.946, 10.285, 4.035], [10.739, 6.249, 13.1], [5.109, 6.979, 11.334], [1.403, 4.214, 11.995], [9.131, 1.088, 1.267], [5.383, 8.607, 2.179], [8.618, 3.062, 9.625], [7.878, 11.203, 2.824], [13.449, 10.745, 9.002], [12.618, 1.055, 1.89], [0.363, 8.156, 11.096], [4.966, 1.192, 9.175], [11.878, 2.838, 12.623], [11.516, 7.442, 8.289], [11.804, 3.238, 6.107], [2.359, 0.609, 2.765], [1.757, 3.625, 0.453], [12.692, 8.4, 3.984], [3.459, 1.174, 6.06], [10.07, 2.107, 5.866], [3.74, 5.346, 6.921], [1.623, 8.3, 7.104], [7.878, 6.409, 8.222], [11.775, 9.593, 0.518], [2.573, 13.061, 10.985], [12.301, 4.783, 2.272], [3.771, 7.649, 10.014], [4.039, 6.521, 13.126], [13.186, 1.966, 5.346], [12.595, 6.248, 0.288], [11.442, 10.551, 6.085], [8.108, 9.125, 13.152], [1.73, 10.053, 6.021], [11.124, 12.673, 12.486], [6.267, 11.807, 8.202], [1.402, 1.041, 10.12]], "Se": [[10.593, 2.075, 9.759], [6.305, 1.014, 3.342], [3.641, 9.894, 10.067], [10.422, 9.654, 11.031], [10.742, 11.49, 0.902], [1.33, 11.837, 12.366], [3.99, 3.819, 3.444], [10.291, 13.343, 9.113], [1.386, 10.422, 2.051], [2.521, 2.886, 10.654], [6.48, 1.945, 12.516], [4.401, 11.342, 4.343], [6.953, 13.015, 6.471], [5.21, 8.811, 6.611], [7.801, 0.135, 13.305], [5.465, 6.572, 1.261], [10.251, 4.419, 2.31], [9.031, 10.076, 9.199], [8.014, 3.499, 11.701], [6.512, 13.223, 9.849], [9.138, 7.806, 2.691]]}}, "run_times": ["a learned potential's quench at 0.5 K/ps in LAMMPS, 4 melts to a run, 4 runs (399 to 401 atoms): 4,703 to 6,711 s each on 4 vCPUs (AMD EPYC).", "a learned potential's quench of 6 small cells in LAMMPS (80 atoms): 237 s on 4 vCPUs (AMD EPYC).", "r²SCAN-D3 relaxation, 6 runs (79 to 80 atoms): 80 to 629 s each on 16 vCPUs (AMD EPYC, Intel Xeon).", "r²SCAN-D3 single point, 6 runs (79 to 80 atoms): 7 to 23 s each on 16 vCPUs (AMD EPYC, Intel Xeon).", "HSE06 single point, 6 runs (79 to 80 atoms): 24 to 64 s each on 16 vCPUs (AMD EPYC, Intel Xeon)."]}